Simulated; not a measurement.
{"formula": "Ag2PdF8", "space_group": "P2_1/c", "property": "band gap", "method": {"name": "HSE06, without phonons or spin–orbit coupling", "program": "dft", "known_error": "We have no test on such magnets, and in our tests on 44 magnetic insulators of 3d metals HSE06 missed the measured gap by 0.7 eV on average."}, "notes": ["The least direct gap is taken within one spin.", "HSE06's band edges were sought on its k-mesh, at points where the ground state's bands lie at or near their edges, and where its own levels pointed to a narrower gap. So a place that symmetry doesn't fix is usually taken from those bands, and is only rough.", "Coordinates of k are in the reciprocal axes of the conventional cell.", "The remaining notes are on the crystal's structure and ground state.", "r²SCAN can choose the wrong magnetic order, or give one to a crystal that really has none."], "structure": {"cell": {"a": 4.508, "b": 11.695, "c": 6.831, "beta": 128.94}, "sites": [["Ag", "4e", 0.2748, 0.1902, 0.5341], ["Pd", "2a", 0, 0, 0], ["F", "4e", 0.0768, 0.5995, 0.3108], ["F", "4e", 0.0948, 0.13, 0.8719], ["F", "4e", 0.4008, 0.7233, 0.1366], ["F", "4e", 0.5231, 0.521, 0.7914]], "relaxed_in": "r²SCAN", "starting_structure": "a guess, made by putting other elements into another crystal's structure, and relaxing or resizing it with learned potentials"}, "values": {"band_gap_eV": 2.28, "gap_type": "indirect", "valence_top_at": "near k = (0.33, 0, −0.29)", "conduction_bottom_at": "zone-boundary point k = (0.5, 0, 0)", "least_direct_gap_eV": 2.37, "least_direct_gap_at": "zone-boundary point k = (0.5, 0, 0)", "sizes_of_the_largest_moments_within_atomic_spheres_μB": {"Ag": 0.59, "F": 0.19}}, "ground_state": {"method": "r²SCAN", "program": "dft", "energy_above_hull_meV_per_atom": 32, "band_gap_eV": 0.67, "magnetic_order": "ferromagnetic"}, "notes_on_the_results": {"notes": ["Both edges belong to the minority spin."]}, "run_times": {"this_property": ["HSE06 single point with band energies (22 atoms, 24 k-points, bands at 7 k-points, spin-polarised): 63 s on 16 vCPUs (AMD EPYC)."]}}